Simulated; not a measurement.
{"material": "amorphous Al₆₁Si₂₁Y₁₃Ti₅ oxide", "family": "silicate, aluminate and oxynitride glasses", "design": {"Al": 61, "Mg": 0, "Sr": 0, "La": 0, "Y": 13, "Sc": 0, "Ta": 0, "Ti": 5, "nitrogen": 0}, "nominal_atomic_percent": {"Al": 23.19, "Si": 7.99, "Y": 4.94, "Ti": 1.9, "O": 61.98}, "method": "One small cell of this glass, which a learned potential quenched from the melt. r²SCAN in the DFT code relaxed the atoms without spin, in a cell whose volume the potential had set, and HSE06 was run on the result. A gap lies between a cell's highest filled and lowest empty levels at Γ, so tail and defect states count. The formation energy is from the elements' crystals and O₂ and N₂ molecules, with no correction. The quench is many orders of magnitude faster than any real melt's, and the glass has no hydrogen or pores, so a deposited film may be denser or lighter. This composition may crystallise or unmix when it is really melted.", "check_against_measurements": "None of these values has been checked against measurements.", "atoms_in_the_cell": {"Al": 18, "O": 49, "Si": 7, "Ti": 1, "Y": 4}, "shows_crystalline_order": false, "formation_energy_ev_per_atom": -3.17, "r2scan_gap_ev": 3.345, "hse06_gap_ev": 4.701, "relaxation": {"converged": true, "steps": 6, "energy_change_ev": -0.084, "largest_force_left_ev_per_angstrom": 0.027}, "structure_from_the_learned_potential": {"cubic_cell_side_angstrom": 9.991, "positions_angstrom": {"Al": [[1.186, 7.17, 1.162], [9.121, 6.307, 7.199], [7.158, 0.681, 7.446], [3.401, 8.99, 2.108], [2.627, 9.058, 5.253], [9.68, 3.351, 7.492], [8.477, 8.1, 9.621], [3.201, 7.387, 9.503], [9.663, 9.086, 6.59], [2.095, 3.355, 5.517], [7.194, 8.385, 5.708], [7.582, 1.752, 0.681], [3.22, 6.308, 3.877], [5.45, 9.706, 9.862], [8.766, 3.884, 5.049], [1.705, 4.308, 9.977], [6.528, 2.883, 3.505], [2.635, 1.356, 9.888]], "O": [[4.03, 7.492, 2.83], [6.771, 5.965, 1.508], [7.569, 3.488, 0.519], [1.209, 9.495, 6.061], [9.151, 1.041, 0.471], [8.826, 1.795, 7.918], [7.09, 8.841, 0.384], [2.291, 1.15, 1.683], [9.607, 7.602, 0.805], [8.803, 7.622, 6.043], [8.06, 6.764, 8.525], [0.819, 6.744, 7.334], [4.106, 9.948, 5.469], [6.968, 4.411, 4.551], [4.096, 0.757, 9.198], [2.092, 2.078, 4.035], [2.313, 9.438, 3.49], [2.439, 4.802, 6.544], [8.675, 4.67, 6.712], [9.574, 4.71, 3.74], [3.395, 6.961, 7.809], [6.603, 1.128, 9.242], [4.997, 2.18, 4.17], [2.294, 4.563, 3.975], [3.066, 3.124, 9.967], [7.18, 8.953, 3.961], [2.378, 8.439, 0.744], [2.165, 6.036, 0.113], [5.578, 3.656, 2.089], [7.213, 1.459, 2.434], [0.522, 3.978, 8.82], [5.486, 4.711, 6.838], [1.28, 1.073, 8.876], [1.466, 6.482, 2.784], [3.467, 2.453, 6.333], [5.481, 4.761, 9.53], [6.543, 8.969, 7.302], [2.654, 7.215, 5.346], [6.272, 6.831, 5.725], [5.873, 1.656, 6.659], [8.299, 0.116, 5.92], [9.931, 0.585, 3.246], [1.316, 4.035, 1.715], [0.367, 3.094, 5.872], [4.882, 9.748, 1.623], [4.844, 7.932, 9.652], [8.013, 2.325, 4.541], [9.307, 9.307, 8.411], [4.596, 5.325, 4.313]], "Si": [[6.396, 4.539, 0.893], [9.711, 0.85, 8.995], [1.513, 0.864, 3.141], [2.273, 6.36, 6.781], [0.969, 4.916, 3.029], [5.817, 5.284, 5.344], [4.594, 1.481, 5.618]], "Ti": [[8.212, 0.604, 3.89]], "Y": [[3.488, 3.071, 2.513], [4.8, 3.007, 8.245], [6.208, 7.901, 2.188], [5.852, 6.651, 8.082]]}}, "structure_relaxed_by_dft": {"cubic_cell_side_angstrom": 9.991, "positions_angstrom": {"Al": [[1.184, 7.18, 1.162], [9.113, 6.313, 7.196], [7.158, 0.658, 7.439], [3.433, 8.944, 2.132], [2.618, 9.059, 5.265], [9.672, 3.359, 7.487], [8.478, 8.102, 9.615], [3.22, 7.376, 9.517], [9.665, 9.095, 6.573], [2.096, 3.356, 5.536], [7.202, 8.389, 5.697], [7.602, 1.756, 0.672], [3.219, 6.296, 3.903], [5.45, 9.705, 9.883], [8.756, 3.886, 5.038], [1.681, 4.313, 9.968], [6.518, 2.887, 3.494], [2.614, 1.357, 9.879]], "O": [[4.052, 7.46, 2.857], [6.779, 5.947, 1.511], [7.564, 3.488, 0.51], [1.218, 9.534, 6.077], [9.166, 1.038, 0.46], [8.826, 1.805, 7.911], [7.091, 8.844, 0.385], [2.265, 1.181, 1.679], [9.61, 7.607, 0.794], [8.808, 7.632, 6.039], [8.056, 6.767, 8.524], [0.811, 6.75, 7.355], [4.099, 9.945, 5.466], [6.968, 4.428, 4.513], [4.101, 0.774, 9.24], [2.114, 2.064, 4.038], [2.317, 9.432, 3.483], [2.428, 4.801, 6.564], [8.67, 4.669, 6.696], [9.571, 4.708, 3.728], [3.392, 6.962, 7.818], [6.602, 1.126, 9.238], [4.999, 2.167, 4.164], [2.283, 4.56, 3.993], [3.041, 3.13, 9.943], [7.205, 8.984, 3.958], [2.399, 8.431, 0.763], [2.156, 6.04, 0.106], [5.563, 3.647, 2.078], [7.234, 1.483, 2.434], [0.487, 3.99, 8.825], [5.516, 4.716, 6.833], [1.279, 1.068, 8.845], [1.462, 6.479, 2.782], [3.474, 2.452, 6.328], [5.46, 4.752, 9.535], [6.533, 8.95, 7.292], [2.645, 7.217, 5.36], [6.275, 6.832, 5.695], [5.859, 1.639, 6.661], [8.292, 0.119, 5.914], [9.941, 0.578, 3.268], [1.321, 4.05, 1.715], [0.366, 3.089, 5.87], [4.903, 9.706, 1.642], [4.854, 7.924, 9.658], [7.969, 2.318, 4.58], [9.282, 9.325, 8.39], [4.587, 5.3, 4.326]], "Si": [[6.39, 4.535, 0.883], [9.709, 0.856, 8.976], [1.528, 0.862, 3.137], [2.267, 6.359, 6.802], [0.968, 4.922, 3.034], [5.828, 5.288, 5.338], [4.588, 1.477, 5.613]], "Ti": [[8.224, 0.625, 3.889]], "Y": [[3.467, 3.078, 2.496], [4.817, 2.999, 8.257], [6.261, 7.883, 2.188], [5.862, 6.677, 8.069]]}}, "run_times": ["a learned potential's quench at 7 K/ps in LAMMPS, 4 melts to a run, 4 runs (397 to 402 atoms): 2,824 to 3,056 s each on 4 vCPUs (Intel Xeon).", "a learned potential's quench of 6 small cells in LAMMPS (79 atoms): 280 s on 4 vCPUs (AMD EPYC).", "r²SCAN relaxation, 6 runs (79 to 81 atoms): 19 to 55 s each on 16 vCPUs (AMD EPYC, Intel Xeon).", "r²SCAN single point, 6 runs (79 to 81 atoms): 7 to 13 s each on 16 vCPUs (Intel Xeon).", "HSE06 single point, 6 runs (79 to 81 atoms): 23 to 28 s each on 16 vCPUs (Intel Xeon)."]}